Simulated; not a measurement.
{"series": "Selective deposition: Ni(dmap)₂ [bis(1-dimethylamino-2-propoxo)nickel] on a layer of SiMe₃(NMe₂) [(dimethylamino)trimethylsilane] on each surface", "what_changes": "the surface", "about": "These values are gathered from the members' own records, and the series may have further members that aren't given here. A pair of members is compared in the methods that have both. The methods disagree on it if two put it in opposite orders, each by more than any stated margin, and it's otherwise too close to tell if one is within that margin. Signs are counted likewise. A percentage is null where the mean size is within the margin. Agreement between methods doesn't show that they're right.", "quantities": [{"quantity": "the whole precursor's adsorption energy on the full layer, in eV", "methods_and_checks": ["Plane-wave PAW DFT on slabs in the DFT code. Learned potentials proposed the structures, r²SCAN+rVV10 converged them, and any other method is a single point on those. Energies have no zero-point terms. Each member has the fastest of its searched reactions, by transition-state theory at 250 °C and 10 Pa, so the sort can change along the series. A product can fall back until its by-product leaves, or until a further step uses it up, which is assumed to take a second. An H atom that splits off an arriving molecule on a metal is assumed not to return. The layer is one packing in a small periodic cell, on an ideal slab, and a missing molecule repeats in every cell. A real layer has a range of gaps, and boundaries and dirt, and can spread aside to make room. A co-reactant can also change it, as by hydrolysing a silane's remaining ligands. So these numbers don't say whether a real film grows. No barrier in a layer has been checked against a measurement. Forty cases on layers were searched again, from another seed and with twice the effort. In r²SCAN+rVV10, 76 bound states moved by 0.06 eV on average (5% of the binding), and three were lower by 0.2 to 0.9 eV. 126 reactions' tops moved by 0.15 eV (13% of their mean distance from the gas's level): 12 were lower by 0.2 to 1.3 eV, and 14 higher by 0.2 to 1.0. So the fastest rate at 250 °C moved over a hundredfold on 17 of 75 faces. Both searches share their potentials and their rules for sites, and can miss the same path. These are calculated steps on ideal slabs, and no forecast of whether or where a film grows, even where the methods agree. A rule that we built on such steps called 22 of 50 published cases of selective deposition rightly (44%), where always saying “no selectivity” gets 25."], "members": [{"member": "amorphous SiO₂ with 4.1 OH per nm²", "r²SCAN+rVV10": -0.6, "rev-vdW-DF2": -0.56, "optB88-vdW": -0.89, "HSE06-D3(BJ)": -0.68, "ωB97M-V": -0.7}, {"member": "methylated amorphous SiO₂ (a model of SiOCH), with 2.8 Si–CH₃ and 1.4 OH per nm²", "r²SCAN+rVV10": -0.89, "rev-vdW-DF2": -0.79, "optB88-vdW": -1.2, "HSE06-D3(BJ)": -0.97, "ωB97M-V": -1.01}], "agreement": {"margin": 0.1, "all methods": {"on_each_member's_sign": {"agree": 2, "disagree": 0}, "on_each_pair's_order": {"agree": 1, "disagree": 0}}, "rev-vdW-DF2 against r²SCAN+rVV10": {"on_each_member's_sign": {"agree": 2, "disagree": 0}, "on_each_pair's_order": {"agree": 1, "disagree": 0}, "mean_difference": 0.07, "mean_absolute_difference_as_percent_of_the_mean_size": 9.4, "mean_absolute_difference_in_changes_between_members_as_percent_of_their_mean_size": 20.7}, "optB88-vdW against r²SCAN+rVV10": {"on_each_member's_sign": {"agree": 2, "disagree": 0}, "on_each_pair's_order": {"agree": 1, "disagree": 0}, "mean_difference": -0.3, "mean_absolute_difference_as_percent_of_the_mean_size": 40.3, "mean_absolute_difference_in_changes_between_members_as_percent_of_their_mean_size": 6.9}, "HSE06-D3(BJ) against r²SCAN+rVV10": {"on_each_member's_sign": {"agree": 2, "disagree": 0}, "on_each_pair's_order": {"agree": 1, "disagree": 0}, "mean_difference": -0.08, "mean_absolute_difference_as_percent_of_the_mean_size": 10.7, "mean_absolute_difference_in_changes_between_members_as_percent_of_their_mean_size": 0.0}, "ωB97M-V against r²SCAN+rVV10": {"on_each_member's_sign": {"agree": 2, "disagree": 0}, "on_each_pair's_order": {"agree": 1, "disagree": 0}, "mean_difference": -0.11, "mean_absolute_difference_as_percent_of_the_mean_size": 14.8, "mean_absolute_difference_in_changes_between_members_as_percent_of_their_mean_size": 6.9}}}, {"quantity": "the energy of the fastest reaction's top on the full layer, from the reactants, in eV", "methods_and_checks": ["Plane-wave PAW DFT on slabs in the DFT code. Learned potentials proposed the structures, r²SCAN+rVV10 converged them, and any other method is a single point on those. Energies have no zero-point terms. Each member has the fastest of its searched reactions, by transition-state theory at 250 °C and 10 Pa, so the sort can change along the series. A product can fall back until its by-product leaves, or until a further step uses it up, which is assumed to take a second. An H atom that splits off an arriving molecule on a metal is assumed not to return. The layer is one packing in a small periodic cell, on an ideal slab, and a missing molecule repeats in every cell. A real layer has a range of gaps, and boundaries and dirt, and can spread aside to make room. A co-reactant can also change it, as by hydrolysing a silane's remaining ligands. So these numbers don't say whether a real film grows. No barrier in a layer has been checked against a measurement. Forty cases on layers were searched again, from another seed and with twice the effort. In r²SCAN+rVV10, 76 bound states moved by 0.06 eV on average (5% of the binding), and three were lower by 0.2 to 0.9 eV. 126 reactions' tops moved by 0.15 eV (13% of their mean distance from the gas's level): 12 were lower by 0.2 to 1.3 eV, and 14 higher by 0.2 to 1.0. So the fastest rate at 250 °C moved over a hundredfold on 17 of 75 faces. Both searches share their potentials and their rules for sites, and can miss the same path. These are calculated steps on ideal slabs, and no forecast of whether or where a film grows, even where the methods agree. A rule that we built on such steps called 22 of 50 published cases of selective deposition rightly (44%), where always saying “no selectivity” gets 25."], "members": [{"member": "amorphous SiO₂ with 4.1 OH per nm²", "note": "O–[C₃H₉Si]* + Ni(dmap)₂ → O–Ni(dmap)* + [C₃H₉Si]dmap, where the inhibitor's group is in square brackets.", "r²SCAN+rVV10": 2.03, "rev-vdW-DF2": 2.38, "optB88-vdW": 1.84, "HSE06-D3(BJ)": 2.07, "ωB97M-V": 1.52}, {"member": "methylated amorphous SiO₂ (a model of SiOCH), with 2.8 Si–CH₃ and 1.4 OH per nm²", "note": "O–H* + Ni(dmap)₂ → O–Ni(dmap)* + Hdmap.", "r²SCAN+rVV10": -0.14, "rev-vdW-DF2": 0.47, "optB88-vdW": 0.0, "HSE06-D3(BJ)": -0.44, "ωB97M-V": -0.39}], "agreement": {"margin": 0.1, "all methods": {"on_each_member's_sign": {"agree": 1, "disagree": 1}, "on_each_pair's_order": {"agree": 1, "disagree": 0}}, "rev-vdW-DF2 against r²SCAN+rVV10": {"on_each_member's_sign": {"agree": 1, "disagree": 1}, "on_each_pair's_order": {"agree": 1, "disagree": 0}, "mean_difference": 0.48, "mean_absolute_difference_as_percent_of_the_mean_size": 44.2, "mean_absolute_difference_in_changes_between_members_as_percent_of_their_mean_size": 12.0}, "optB88-vdW against r²SCAN+rVV10": {"on_each_member's_sign": {"agree": 1, "disagree": 0, "too_close_to_tell": 1}, "on_each_pair's_order": {"agree": 1, "disagree": 0}, "mean_difference": -0.025, "mean_absolute_difference_as_percent_of_the_mean_size": 15.2, "mean_absolute_difference_in_changes_between_members_as_percent_of_their_mean_size": 15.2}, "HSE06-D3(BJ) against r²SCAN+rVV10": {"on_each_member's_sign": {"agree": 2, "disagree": 0}, "on_each_pair's_order": {"agree": 1, "disagree": 0}, "mean_difference": -0.13, "mean_absolute_difference_as_percent_of_the_mean_size": 15.7, "mean_absolute_difference_in_changes_between_members_as_percent_of_their_mean_size": 15.7}, "ωB97M-V against r²SCAN+rVV10": {"on_each_member's_sign": {"agree": 2, "disagree": 0}, "on_each_pair's_order": {"agree": 1, "disagree": 0}, "mean_difference": -0.38, "mean_absolute_difference_as_percent_of_the_mean_size": 35.0, "mean_absolute_difference_in_changes_between_members_as_percent_of_their_mean_size": 12.0}}}]}